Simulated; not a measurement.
{"series": "Adsorption of chlorinating gases on Si(100)-(2×1), with one F on each dimer atom", "what_changes": "the gas", "about": "These values are gathered from the members' own records, and the series may have further members that aren't given here. A pair of members is compared in the methods that have both. The methods disagree on it if two put it in opposite orders, each by more than any stated margin, and it's otherwise too close to tell if one is within that margin. Signs are counted likewise. A percentage is null where the mean size is within the margin. Agreement between methods doesn't show that they're right.", "quantities": [{"quantity": "adsorption energy, in eV", "methods_and_checks": ["Plane-wave PAW DFT, with one adsorbate in a periodic slab's cell. A learned potential proposed the poses, r²SCAN+rVV10 relaxed the best, and the other functionals took its lowest structure, which they relaxed again on metals and left as it was elsewhere, so another form may be lower in them. Each value is for the lowest structure found in which the adsorbate stays whole, counted from the clean slab and the free adsorbate, and is negative for binding. A member that reacted in every start, or in effect in its lowest structure, is missing. Reactions weren't searched for and no barrier was calculated, so a member with no remark on a lower product may be only metastable too. Members can also differ in their cell, as each one's coverage shows, and unlike surfaces in their slab's thickness and in how fully they're ended."], "members": [{"member": "HCl", "note": "0.8 per nm²; hydrogen-bonded; its class is unchecked against measurements", "r²SCAN+rVV10": -0.24, "rev-vdW-DF2": -0.19, "RPBE-D3": -0.1, "HSE06-D3": -0.22, "ωB97M-V": -0.26}, {"member": "Cl2", "note": "0.8 per nm²; no bond to the surface; the search also met a lower product of a reaction, at -3.91 eV in r²SCAN+rVV10; its class is unchecked against measurements", "r²SCAN+rVV10": -0.22, "rev-vdW-DF2": -0.17, "RPBE-D3": -0.14, "HSE06-D3": -0.2, "ωB97M-V": -0.22}, {"member": "BCl3", "note": "0.8 per nm²; no bond to the surface; the search also met a lower product of a reaction, at -0.74 eV in r²SCAN+rVV10; its class is unchecked against measurements", "r²SCAN+rVV10": -0.29, "rev-vdW-DF2": -0.23, "RPBE-D3": -0.19, "HSE06-D3": -0.29, "ωB97M-V": -0.3}], "agreement": {"margin": 0.05, "all methods": {"on_each_member's_sign": {"agree": 3, "disagree": 0}, "on_each_pair's_order": {"agree": 0, "disagree": 0, "too_close_to_tell": 3}}, "rev-vdW-DF2 against r²SCAN+rVV10": {"on_each_member's_sign": {"agree": 3, "disagree": 0}, "on_each_pair's_order": {"agree": 1, "disagree": 0, "too_close_to_tell": 2}, "mean_difference": 0.0533, "mean_absolute_difference_as_percent_of_the_mean_size": 21.3, "mean_absolute_difference_in_changes_between_members_as_percent_of_their_mean_size": null}, "RPBE-D3 against r²SCAN+rVV10": {"on_each_member's_sign": {"agree": 3, "disagree": 0}, "on_each_pair's_order": {"agree": 0, "disagree": 0, "too_close_to_tell": 3}, "mean_difference": 0.107, "mean_absolute_difference_as_percent_of_the_mean_size": 42.7, "mean_absolute_difference_in_changes_between_members_as_percent_of_their_mean_size": null}, "HSE06-D3 against r²SCAN+rVV10": {"on_each_member's_sign": {"agree": 3, "disagree": 0}, "on_each_pair's_order": {"agree": 1, "disagree": 0, "too_close_to_tell": 2}, "mean_difference": 0.0133, "mean_absolute_difference_as_percent_of_the_mean_size": 5.3, "mean_absolute_difference_in_changes_between_members_as_percent_of_their_mean_size": null}, "ωB97M-V against r²SCAN+rVV10": {"on_each_member's_sign": {"agree": 3, "disagree": 0}, "on_each_pair's_order": {"agree": 1, "disagree": 0, "too_close_to_tell": 2}, "mean_difference": -0.01, "mean_absolute_difference_as_percent_of_the_mean_size": 4.0, "mean_absolute_difference_in_changes_between_members_as_percent_of_their_mean_size": null}}}]}